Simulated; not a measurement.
{"title": "Ordered monolayers of R–PO(OH)₂ (R = undecyl) on bare α-Al₂O₃(0001)", "method": "Plane-wave PAW DFT in VASP 6.6.1, at 0 K with no vibrations. rev-vdW-DF2 relaxed the structures, and r²SCAN+rVV10, optB88-vdW and BEEF-vdW are single points on those. The three vdW-DFs use VASP's recommended PAW datasets at 500 eV, and r²SCAN+rVV10 harder ones at 600 eV. The single points have real-space projectors, a dipole correction and on a metal a finer mesh of k-points than the relaxations. Smearing is Gaussian, of 0.15 eV on a metal and otherwise 0.03, and energies are extrapolated to none. At each density, rigid molecules with extended chains were packed from random starts, the learned potential PET-MAD-S with D3 relaxed and varied the best of those, and DFT relaxed the lowest few. The free molecule is the lowest of up to four conformers, with its chain extended. A second search on the potential began from the lowest arrangements of the heads and their protons that it had found with ethyl tails. Where a layer seemed to lie too high it had a further start, which was built from a like layer with another tail or on a like face, or came from a longer search on the potential.", "known_errors": "This kind of calculation missed our marks against measured monolayers, each of which was compared at its measured density, or else at the one with the lowest energy per molecule. For 33 layers the change of work function was off by 0.5 to 0.6 eV (69 to 87%, by the functional), mostly too negative, which is about as poor as guessing one value. Only 8 of those were measured from a clean face, and there rev-vdW-DF2 was off by 0.4 eV (56%). The tilts of 22 were off by 23° (109%), mostly too large. The thicknesses of 13 were off by 18%, and the densities of 18 by 19%, both mostly too small. The energies are unchecked. A second, harder search of 55 random layers found a packing over 0.1 eV lower for 3 of them, by up to 0.3 eV (16%). It moved their changes of work function, which depend strongly on the packing, by about 0.14 eV (12%) on average, and by up to 1.6 eV. Finer k-points moved 16 layers' energies by at most 0.02 eV (0.3% on average). The layer is a perfect crystal with at most three molecules in its cell, on a flat face. So small a cell can space the heads unevenly, which overstates a layer's crowding. A real layer has disordered chains, domains and pinholes, and may rebuild the face, as thiolates do on Cu, Ag and Au by binding adatoms. The search started from the stated form of the head, with acidic protons free to move, so another form may be lower. No barrier to forming the layer, or to its falling apart, was calculated. The energies leave out the entropy that a gas loses on binding, and any solvent, so they don't by themselves say which density forms. ", "face": {"name": "bare α-Al₂O₃(0001)", "made": "The slab was cut from the bulk crystal, with 4 Al–O₃–Al layers, of which the lowest is held. Its back is bare and relaxed. It keeps the lattice constants of r²SCAN+rVV10, and was relaxed again in each layer's own cell."}, "molecule": {"formula": "C₁₁H₂₅O₃P", "smiles": "OP(=O)(O)CCCCCCCCCCC", "R": "undecyl"}, "equation": "R–PO(OH)₂ → RPO₃H* + H*", "notation": "* marks what is on the face, and a negative energy is downhill from the clean face and the gas. The H* is on one of the face's anions. A tilt is from the face's normal, and the thickness runs from the clean face's highest atom to each molecule's highest, both other than H, and is averaged over the cell's molecules. The change of work function is that of the vacuum level over the face, against that under the slab. It leaves out band bending.", "layers": [{"molecules_per_nm²": 5.11, "area_per_molecule_Å²": 19.6, "molecules_in_the_cell": 1, "k_points": "4×4", "energy_of_the_equation_per_molecule_eV": {"rev-vdW-DF2": -4.2, "r²SCAN+rVV10": -4.55, "optB88-vdW": -4.77, "BEEF-vdW": -3.34}, "energy_per_area_in_rev-vdW-DF2_eV_per_nm²": -21.5, "change_of_work_function_eV": {"rev-vdW-DF2": -0.14, "r²SCAN+rVV10": 0.0, "optB88-vdW": -0.13, "BEEF-vdW": 0.01}, "tilt_of_each_tail_degrees": [32], "thickness_Å": 15.2, "gauche_bonds_within_the_cell's_tails": 0, "each_molecule's_bonds_to_the_face_Å": ["O–Al 1.81, O–Al 1.84, O–Al 1.87"], "packings_relaxed_with_the_potential": 240, "DFT's_other_packings_above_it_eV_per_molecule": [0.02, 0.05], "notes_on_the_results": {"doubts": ["Protons moved as it relaxed. In each cell the molecules have given 2 to the face, where by the equation they give 1. The values are of the relaxed structure.", "One of the face's Al has moved by 1.9 Å under the layer, and the values include that change of the face."]}}, {"molecules_per_nm²": 3.41, "area_per_molecule_Å²": 29.3, "molecules_in_the_cell": 2, "k_points": "2×4", "energy_of_the_equation_per_molecule_eV": {"rev-vdW-DF2": -4.45, "r²SCAN+rVV10": -4.64, "optB88-vdW": -4.97, "BEEF-vdW": -4.0}, "energy_per_area_in_rev-vdW-DF2_eV_per_nm²": -15.2, "change_of_work_function_eV": {"rev-vdW-DF2": -0.57, "r²SCAN+rVV10": -0.5, "optB88-vdW": -0.57, "BEEF-vdW": -0.48}, "tilt_of_each_tail_degrees": [53, 52], "thickness_Å": 12.3, "gauche_bonds_within_the_cell's_tails": 0, "each_molecule's_bonds_to_the_face_Å": ["O–Al 1.78", "O–Al 1.80, O–Al 1.83, O–Al 1.83"], "packings_relaxed_with_the_potential": 480, "DFT's_other_packings_above_it_eV_per_molecule": [0.11, 0.12, 0.18, 0.21, 0.35], "notes_on_the_results": {"doubts": ["Protons moved as it relaxed. In each cell the molecules have given 3 to the face, where by the equation they give 2. The values are of the relaxed structure.", "One of the face's Al has moved by 1.9 Å under the layer, and the values include that change of the face."]}}, {"molecules_per_nm²": 2.56, "area_per_molecule_Å²": 39.1, "molecules_in_the_cell": 1, "k_points": "2×4", "energy_of_the_equation_per_molecule_eV": {"rev-vdW-DF2": -5.02, "r²SCAN+rVV10": -5.3, "optB88-vdW": -5.51, "BEEF-vdW": -4.59}, "energy_per_area_in_rev-vdW-DF2_eV_per_nm²": -12.8, "change_of_work_function_eV": {"rev-vdW-DF2": -0.36, "r²SCAN+rVV10": -0.28, "optB88-vdW": -0.36, "BEEF-vdW": -0.28}, "tilt_of_each_tail_degrees": [63], "thickness_Å": 10.1, "gauche_bonds_within_the_cell's_tails": 0, "each_molecule's_bonds_to_the_face_Å": ["O–Al 1.79, O–Al 1.82, O–Al 1.84"], "packings_relaxed_with_the_potential": 240, "DFT's_other_packings_above_it_eV_per_molecule": [0.0], "notes_on_the_results": {"doubts": ["Protons moved as it relaxed. In each cell the molecules have given 2 to the face, where by the equation they give 1. The values are of the relaxed structure.", "One of the face's Al has moved by 2.0 Å under the layer, and the values include that change of the face."]}}], "between_the_densities": {"molecules_per_nm²_with_the_lowest_energy_per_molecule": {"rev-vdW-DF2": 2.56, "r²SCAN+rVV10": 2.56, "optB88-vdW": 2.56, "BEEF-vdW": 2.56}, "one_density_is_within_0.05_eV_of_the_lowest_in_every_method": true, "energy_of_each_added_molecule_eV": {"from 2.56 to 3.41 per nm²": {"rev-vdW-DF2": -2.8, "r²SCAN+rVV10": -2.6, "optB88-vdW": -3.4, "BEEF-vdW": -2.2}, "from 3.41 to 5.11 per nm²": {"rev-vdW-DF2": -3.7, "r²SCAN+rVV10": -4.4, "optB88-vdW": -4.4, "BEEF-vdW": -2.0}}, "note": "An added molecule's energy is a small difference between two layers, which magnifies their errors several times."}, "structure_of_one_layer": {"molecules_per_nm²": 5.11, "cell_Å": [[4.491, -1.556, 0.0], [-0.898, 4.668, 0.0], [0.0, 0.0, 42.0]], "atoms_Å": ["Al 0.00 0.00 1.00 held", "O 2.92 -0.97 1.14 held", "O 3.87 1.45 1.14 held", "O 1.30 1.07 1.14 held", "Al 0.90 2.59 2.00 held", "Al 2.70 0.52 2.30", "O 0.62 4.04 3.30", "O -0.22 1.62 3.29", "O 2.30 2.11 3.31", "Al 0.01 0.00 4.18", "Al 0.90 2.58 4.64", "O -0.61 3.21 5.50", "O 1.08 0.94 5.49", "O 2.20 3.60 5.51", "Al 2.68 0.54 6.39", "Al -0.07 -0.08 6.79", "O 2.43 1.91 7.62", "O 1.56 -0.35 7.69", "O 4.21 -0.12 7.79", "Al 1.52 1.19 9.03", "O 10.00 -0.38 9.84", "P 8.71 0.17 10.48", "O 8.55 1.66 10.13", "O 7.50 -0.69 10.06", "C 8.86 -0.05 12.26", "C 10.05 0.65 12.91", "C 10.26 0.17 14.34", "C 11.43 0.81 15.08", "C 11.62 0.26 16.49", "C 12.78 0.89 17.25", "C 12.96 0.32 18.66", "C 14.11 0.95 19.43", "C 14.29 0.40 20.84", "C 15.44 1.05 21.60", "C 15.60 0.53 23.03", "H 3.65 -0.17 8.61", "H 8.94 -1.14 12.39", "H 7.91 0.26 12.73", "H 10.96 0.47 12.30", "H 9.90 1.75 12.89", "H 9.34 0.33 14.93", "H 10.41 -0.93 14.33", "H 11.28 1.91 15.12", "H 12.36 0.66 14.49", "H 10.69 0.41 17.07", "H 11.77 -0.84 16.43", "H 12.63 1.98 17.31", "H 13.72 0.74 16.68", "H 13.11 -0.77 18.60", "H 12.02 0.46 19.23", "H 13.96 2.05 19.48", "H 15.05 0.81 18.86", "H 13.35 0.54 21.41", "H 14.45 -0.69 20.80", "H 16.38 0.89 21.04", "H 15.28 2.14 21.62", "H 15.78 -0.56 23.04", "H 14.69 0.72 23.62", "H 16.44 1.02 23.54", "H 1.75 -1.27 7.99"]}, "run_times": ["rev-vdW-DF2 relaxation of a molecule in VASP, with the learned potential PET-MAD-S choosing the steps, 4 runs (40 atoms): 436 to 760 s each on 32 vCPUs (AMD EPYC).", "single points of a molecule in VASP, in rev-vdW-DF2, optB88-vdW, BEEF-vdW (40 atoms): 299 s on 32 vCPUs (Intel Xeon).", "single points of a molecule in VASP, in r²SCAN+rVV10 (40 atoms): 511 s on 32 vCPUs (AMD EPYC).", "search over packings with the learned potential PET-MAD-S and D3, 54 runs (33 to 80 atoms): 109 to 742 s each on 16 vCPUs (AMD EPYC, Intel Xeon).", "rev-vdW-DF2 relaxation in VASP, with the learned potential PET-MAD-S choosing the steps, 13 runs (60 to 140 atoms): 511 to 3,146 s each on 32 vCPUs (AMD EPYC, Intel Xeon).", "rev-vdW-DF2 relaxation in VASP, with the learned potential PET-MAD-S choosing the steps, 4 runs (20 to 40 atoms): 443 to 2,286 s each on 16 vCPUs (AMD EPYC).", "single points in VASP, in rev-vdW-DF2, optB88-vdW, BEEF-vdW, 4 runs (60 to 140 atoms): 593 to 1,828 s each on 32 vCPUs (AMD EPYC, Intel Xeon).", "single points in VASP, in r²SCAN+rVV10, 6 runs (20 to 140 atoms): 375 to 1,429 s each on 32 vCPUs (AMD EPYC).", "single points in VASP, in rev-vdW-DF2, with spin, 3 runs (60 to 140 atoms): 389 to 754 s each on 32 vCPUs (AMD EPYC, Intel Xeon).", "single points in VASP, in rev-vdW-DF2, optB88-vdW, BEEF-vdW, 2 runs (20 to 40 atoms): 427 to 728 s each on 16 vCPUs (AMD EPYC).", "search over packings with the learned potential PET-MAD-S and D3, 27 runs (86 to 140 atoms): 669 to 2,631 s each on 32 vCPUs (AMD EPYC, Intel Xeon)."]}